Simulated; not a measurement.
{"formula": "Y2Ag2Si3", "space_group": "Cmcm", "property": "plasma frequency and Fermi velocity", "method": {"name": "r²SCAN", "program": "The DFT code and BoltzTraP2 26.3.1", "known_error": "In our tests on 28 metals, its plasma frequencies missed the measured ones by 13% in the median and were mostly too high, most of all in the magnets Fe and FeSn, at 1.7 and 2.6 times the measured."}, "notes": ["BoltzTraP2 interpolated the bands from 941 irreducible k-points. The sums over the Fermi surface are at 300 K, without spin–orbit coupling. The plasma frequency is Drude's, unscreened. All electrons are taken to have one mean free path λ, which isn't calculated. Correlations that make electrons heavier are left out."], "values": {"plasma_frequency_eV": 2.83, "rms_fermi_velocity_1e5_m_per_s": 4.89, "resistivity_times_mean_free_path_1e-16_ohm_m2": 32.7, "lowest_plasma_frequency_eV": 1.97, "highest_plasma_frequency_eV": 3.19, "resistivity_times_mean_free_path_along_best_axis_1e-16_ohm_m2": 26.0, "resistivity_times_mean_free_path_along_worst_axis_1e-16_ohm_m2": 59.6}, "structure": {"cell": {"a": 4.279, "b": 18.066, "c": 6.945}, "sites": [["Y", "4c", 0, 0.0517, 0.25], ["Y", "4c", 0, 0.8474, 0.25], ["Ag", "8f", 0, 0.3124, 0.5522], ["Si", "4c", 0, 0.2222, 0.25], ["Si", "8f", 0, 0.4429, 0.0772]], "relaxed_in": "r²SCAN", "starting_structure": "a guess, made by putting other elements into another crystal's structure, and relaxing or resizing it with learned potentials"}, "ground_state": {"method": "r²SCAN", "program": "dft", "energy_above_hull_meV_per_atom": 0, "magnetic_order": "none"}, "notes_on_the_results": {"notes": ["The plasma frequency is 3.19 eV along a, 3.16 along c and 1.97 along b, with a root mean square of 2.83. On their own k-mesh, these sums have 0.25 states per eV and atom at the Fermi level.", "The resistivity times λ is 26.0 × 10⁻¹⁶ Ω m² along c, 27.2 along a and 59.6 along b, with a harmonic mean of 32.7."]}, "run_times": {"this_property": ["r²SCAN single point with band energies, 7 runs (14 atoms, 162 k-points): from 10 s (bands at 80 k-points) to 34 s (bands at 941 k-points) on 16 vCPUs (AMD EPYC), summing to 2.5 min.", "BoltzTraP2, band interpolation and Boltzmann transport, 4 runs (14 atoms, 5 bands): from 2 s (80 irreducible k-points) to 5 s (941 irreducible k-points) on 4 vCPUs (AMD EPYC), summing to 12 s.", "Together these used 41 vCPU-minutes."]}}